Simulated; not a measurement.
{"series": "The cleavage of fluorite-type CaF2", "what_changes": "the plane", "about": "These values are gathered from the members' own records, and the series may have further members that aren't given here. A pair of members is compared in the methods that have both. The methods disagree on it if two put it in opposite orders, each by more than any stated margin, and it's otherwise too close to tell if one is within that margin. Signs are counted likewise. A percentage is null where the mean size is within the margin. Agreement between methods doesn't show that they're right.", "quantities": [{"quantity": "the lowest relaxed work of separation, in J/m²", "methods_and_checks": ["The work of separation is the energy to part the crystal at a cut, per unit area, and so is the sum of the two new faces' energies. The rigid one moves the two sides apart with no atom relaxed, and the traction is its slope with the opening. r²SCAN relaxed a member in VASP 6.6.1 (a patched build), and any other functional is a single point on its structures, strained to its own lattice but for HSE06 and r²SCAN+rVV10. On the cases calculated so far, the main method missed its check against published measurements, most of them taken from abstracts or at second hand: Griffith's toughness was off by 31% (0.18 MPa√m) at the median of 37 measured planes of brittle crystals, and too low in 25, and the order was right in 92% of the pairs whose measurements differ by over 30%. The plane of lowest toughness was one that is seen to cleave most readily in 36 of 47 crystals."], "members": [{"member": "(1 1 1)", "r2SCAN": 0.993, "PBEsol": 0.845, "r2SCAN+rVV10": 1.22, "HSE06": 0.787}, {"member": "(1 0 0)", "note": "The wider slab's relaxation reaches its held middle, whose bonds changed by up to 6.7% and whose forces reach 0.3 eV/Å. So a thicker slab may give a lower work.", "r2SCAN": 1.907, "PBEsol": 1.645, "r2SCAN+rVV10": 2.2, "HSE06": 1.588}, {"member": "(1 1 0)", "r2SCAN": 1.332, "PBEsol": 1.148, "r2SCAN+rVV10": 1.576, "HSE06": 1.112}, {"member": "(3 1 1)", "r2SCAN": 1.679, "PBEsol": 1.44, "r2SCAN+rVV10": 1.952, "HSE06": 1.377}, {"member": "(2 1 1)", "note": "The clean slab's relaxation reaches its held middle, whose bonds changed by up to 4.1% and whose forces reach 0.2 eV/Å. So a thicker slab may give a lower work. Even in the plane's own cell, the clean faces are a reconstruction that the search found, and which may need heat to form. Relaxed as they were cut, their work without spin is 0.48 J/m², or 33%, higher.", "r2SCAN": 1.455, "PBEsol": 1.241, "r2SCAN+rVV10": 1.72, "HSE06": 1.175}], "agreement": {"margin": 0.03, "all methods": {"on_each_member's_sign": {"agree": 5, "disagree": 0}, "on_each_pair's_order": {"agree": 10, "disagree": 0}}, "PBEsol against r2SCAN": {"on_each_member's_sign": {"agree": 5, "disagree": 0}, "on_each_pair's_order": {"agree": 10, "disagree": 0}, "mean_difference": -0.209, "mean_absolute_difference_as_percent_of_the_mean_size": 14.2, "mean_absolute_difference_in_changes_between_members_as_percent_of_their_mean_size": 13.0}, "r2SCAN+rVV10 against r2SCAN": {"on_each_member's_sign": {"agree": 5, "disagree": 0}, "on_each_pair's_order": {"agree": 10, "disagree": 0}, "mean_difference": 0.26, "mean_absolute_difference_as_percent_of_the_mean_size": 17.7, "mean_absolute_difference_in_changes_between_members_as_percent_of_their_mean_size": 7.4}, "HSE06 against r2SCAN": {"on_each_member's_sign": {"agree": 5, "disagree": 0}, "on_each_pair's_order": {"agree": 10, "disagree": 0}, "mean_difference": -0.265, "mean_absolute_difference_as_percent_of_the_mean_size": 18.0, "mean_absolute_difference_in_changes_between_members_as_percent_of_their_mean_size": 14.2}}}, {"quantity": "the rigid work of separation, in J/m²", "methods_and_checks": ["The work of separation is the energy to part the crystal at a cut, per unit area, and so is the sum of the two new faces' energies. The rigid one moves the two sides apart with no atom relaxed, and the traction is its slope with the opening. r²SCAN relaxed a member in VASP 6.6.1 (a patched build), and any other functional is a single point on its structures, strained to its own lattice but for HSE06 and r²SCAN+rVV10. On the cases calculated so far, the main method missed its check against published measurements, most of them taken from abstracts or at second hand: Griffith's toughness was off by 31% (0.18 MPa√m) at the median of 37 measured planes of brittle crystals, and too low in 25, and the order was right in 92% of the pairs whose measurements differ by over 30%. The plane of lowest toughness was one that is seen to cleave most readily in 36 of 47 crystals."], "members": [{"member": "(1 1 1)", "r2SCAN": 0.996, "PBEsol": 0.849, "r2SCAN+rVV10": 1.224}, {"member": "(1 0 0)", "note": "The wider slab's relaxation reaches its held middle, whose bonds changed by up to 6.7% and whose forces reach 0.3 eV/Å. So a thicker slab may give a lower work.", "r2SCAN": 2.73, "PBEsol": 2.47, "r2SCAN+rVV10": 3.0}, {"member": "(1 1 0)", "r2SCAN": 1.738, "PBEsol": 1.567, "r2SCAN+rVV10": 1.97}, {"member": "(3 1 1)", "r2SCAN": 2.15, "PBEsol": 1.912, "r2SCAN+rVV10": 2.42}, {"member": "(2 1 1)", "note": "The clean slab's relaxation reaches its held middle, whose bonds changed by up to 4.1% and whose forces reach 0.2 eV/Å. So a thicker slab may give a lower work. Even in the plane's own cell, the clean faces are a reconstruction that the search found, and which may need heat to form. Relaxed as they were cut, their work without spin is 0.48 J/m², or 33%, higher.", "r2SCAN": 2.82, "PBEsol": 2.61, "r2SCAN+rVV10": 3.06}], "agreement": {"margin": 0.03, "all methods": {"on_each_member's_sign": {"agree": 5, "disagree": 0}, "on_each_pair's_order": {"agree": 10, "disagree": 0}}, "PBEsol against r2SCAN": {"on_each_member's_sign": {"agree": 5, "disagree": 0}, "on_each_pair's_order": {"agree": 10, "disagree": 0}, "mean_difference": -0.205, "mean_absolute_difference_as_percent_of_the_mean_size": 9.8, "mean_absolute_difference_in_changes_between_members_as_percent_of_their_mean_size": 6.3}, "r2SCAN+rVV10 against r2SCAN": {"on_each_member's_sign": {"agree": 5, "disagree": 0}, "on_each_pair's_order": {"agree": 10, "disagree": 0}, "mean_difference": 0.248, "mean_absolute_difference_as_percent_of_the_mean_size": 11.9, "mean_absolute_difference_in_changes_between_members_as_percent_of_their_mean_size": 2.6}}}, {"quantity": "the peak of the rigid traction, in GPa", "methods_and_checks": ["The work of separation is the energy to part the crystal at a cut, per unit area, and so is the sum of the two new faces' energies. The rigid one moves the two sides apart with no atom relaxed, and the traction is its slope with the opening. r²SCAN relaxed a member in VASP 6.6.1 (a patched build), and any other functional is a single point on its structures, strained to its own lattice but for HSE06 and r²SCAN+rVV10. On the cases calculated so far, the main method missed its check against published measurements, most of them taken from abstracts or at second hand: Griffith's toughness was off by 31% (0.18 MPa√m) at the median of 37 measured planes of brittle crystals, and too low in 25, and the order was right in 92% of the pairs whose measurements differ by over 30%. The plane of lowest toughness was one that is seen to cleave most readily in 36 of 47 crystals."], "members": [{"member": "(1 1 1)", "r2SCAN": 8.92, "PBEsol": 8.04, "r2SCAN+rVV10": 9.93}, {"member": "(1 0 0)", "note": "The wider slab's relaxation reaches its held middle, whose bonds changed by up to 6.7% and whose forces reach 0.3 eV/Å. So a thicker slab may give a lower work.", "r2SCAN": 19.0, "PBEsol": 17.8, "r2SCAN+rVV10": 20.0}, {"member": "(1 1 0)", "r2SCAN": 12.3, "PBEsol": 11.2, "r2SCAN+rVV10": 13.2}, {"member": "(3 1 1)", "r2SCAN": 14.8, "PBEsol": 13.6, "r2SCAN+rVV10": 15.8}, {"member": "(2 1 1)", "note": "The clean slab's relaxation reaches its held middle, whose bonds changed by up to 4.1% and whose forces reach 0.2 eV/Å. So a thicker slab may give a lower work. Even in the plane's own cell, the clean faces are a reconstruction that the search found, and which may need heat to form. Relaxed as they were cut, their work without spin is 0.48 J/m², or 33%, higher.", "r2SCAN": 14.6, "PBEsol": 13.5, "r2SCAN+rVV10": 15.5}], "agreement": {"margin": 0.3, "all methods": {"on_each_member's_sign": {"agree": 5, "disagree": 0}, "on_each_pair's_order": {"agree": 9, "disagree": 0, "too_close_to_tell": 1}}, "PBEsol against r2SCAN": {"on_each_member's_sign": {"agree": 5, "disagree": 0}, "on_each_pair's_order": {"agree": 9, "disagree": 0, "too_close_to_tell": 1}, "mean_difference": -1.1, "mean_absolute_difference_as_percent_of_the_mean_size": 7.9, "mean_absolute_difference_in_changes_between_members_as_percent_of_their_mean_size": 3.3}, "r2SCAN+rVV10 against r2SCAN": {"on_each_member's_sign": {"agree": 5, "disagree": 0}, "on_each_pair's_order": {"agree": 9, "disagree": 0, "too_close_to_tell": 1}, "mean_difference": 0.962, "mean_absolute_difference_as_percent_of_the_mean_size": 6.9, "mean_absolute_difference_in_changes_between_members_as_percent_of_their_mean_size": 1.4}}}, {"quantity": "Griffith's toughness at its least, in MPa√m", "methods_and_checks": ["The work of separation is the energy to part the crystal at a cut, per unit area, and so is the sum of the two new faces' energies. The rigid one moves the two sides apart with no atom relaxed, and the traction is its slope with the opening. r²SCAN relaxed a member in VASP 6.6.1 (a patched build), and any other functional is a single point on its structures, strained to its own lattice but for HSE06 and r²SCAN+rVV10. On the cases calculated so far, the main method missed its check against published measurements, most of them taken from abstracts or at second hand: Griffith's toughness was off by 31% (0.18 MPa√m) at the median of 37 measured planes of brittle crystals, and too low in 25, and the order was right in 92% of the pairs whose measurements differ by over 30%. The plane of lowest toughness was one that is seen to cleave most readily in 36 of 47 crystals."], "members": [{"member": "(1 1 1)", "r2SCAN": 0.345}, {"member": "(1 0 0)", "note": "The wider slab's relaxation reaches its held middle, whose bonds changed by up to 6.7% and whose forces reach 0.3 eV/Å. So a thicker slab may give a lower work.", "r2SCAN": 0.494}, {"member": "(1 1 0)", "r2SCAN": 0.396}, {"member": "(3 1 1)", "r2SCAN": 0.454}, {"member": "(2 1 1)", "note": "The clean slab's relaxation reaches its held middle, whose bonds changed by up to 4.1% and whose forces reach 0.2 eV/Å. So a thicker slab may give a lower work. Even in the plane's own cell, the clean faces are a reconstruction that the search found, and which may need heat to form. Relaxed as they were cut, their work without spin is 0.48 J/m², or 33%, higher.", "r2SCAN": 0.418}]}]}